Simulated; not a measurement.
{"formula": "Y2AuGa7", "space_group": "P4mm", "property": "Bader charges", "method": {"name": "r²SCAN, with Bader's analysis of the density", "program": "our DFT code", "known_error": "In our tests on over 100 crystals, our DFT code's and VASP's mean charges of an element differed by 0.01 e in the median, and by about 0.3 e at most, in perchlorates, where our DFT code's match a calculation with all the electrons."}, "notes": ["Sites are numbered by element in the order of the structure's list, and are given only where an element's atoms differ by 0.05 e or more.", "A Bader charge is not an oxidation state: in a salt it's usually smaller, and in an alloy it also counts how the atoms share the space.", "Our own script averages the atoms' charges, and gives any maximum of the density on a bond between two like atoms of a non-metal or metalloid to those atoms.", "Electrons between the atoms, as in an electride, count as an atom's unless the density has a maximum there.", "The values leave out spin–orbit coupling."], "structure": {"cell": {"a": 4.234, "c": 10.689}, "sites": [["Y", "1a", 0, 0, 0], ["Y", "1b", 0.5, 0.5, 0.5058], ["Au", "1a", 0, 0, 0.3856], ["Ga", "1a", 0, 0, 0.6147], ["Ga", "1b", 0.5, 0.5, 0.109], ["Ga", "1b", 0.5, 0.5, 0.8852], ["Ga", "2c", 0.5, 0, 0.2481], ["Ga", "2c", 0.5, 0, 0.7512]], "relaxed_in": "r²SCAN", "starting_structure": "a guess, made by putting other elements into another crystal's structure, and relaxing or resizing it with learned potentials"}, "values": {"mean_charges_e": {"Y": 1.7, "Au": -1.47, "Ga": -0.28}, "charges_of_unlike_sites_e": {"Y1": 1.65, "Y2": 1.75, "Ga1": -0.3, "Ga2": -0.63, "Ga3": -0.55, "Ga4": 0.07, "Ga5": -0.3}, "mean_basin_volumes_Å3": {"Y": 17.2, "Au": 26.4, "Ga": 18.7}}, "ground_state": {"method": "r²SCAN", "program": "our DFT code", "energy_above_hull_meV_per_atom": 42, "magnetic_order": "none"}, "run_times": {"this_property": ["Our DFT code, r²SCAN single point with Bader charges (10 atoms, 432 k-points): 41 s on 4 vCPUs (AMD EPYC)."]}}